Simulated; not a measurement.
{"series": "The cleavage of diamond-cubic Si, with Ge on Si sites, 1 in 4 cells", "what_changes": "the plane", "about": "These values are gathered from the members' own records, and the series may have further members that aren't given here. A pair of members is compared in the methods that have both. The methods disagree on it if two put it in opposite orders, each by more than any stated margin, and it's otherwise too close to tell if one is within that margin. Signs are counted likewise. A percentage is null where the mean size is within the margin. Agreement between methods doesn't show that they're right.", "quantities": [{"quantity": "the change in the relaxed work of separation, in eV for each guest", "methods_and_checks": ["The work of separation is the energy to part the crystal at a cut, per unit area, and so is the sum of the two new faces' energies. The rigid one moves the two sides apart with no atom relaxed, and the traction is its slope with the opening. The relaxed work's change for each guest is the guest's energy on the new face less that in the crystal, which is the segregation energy in Rice and Wang's theory of embrittlement. A negative one weakens the crystal. The number of guests is fixed, as in a fast fracture, and every cell is neutral. r²SCAN relaxed a member in VASP 6.6.1 (a patched build), and any other functional is a single point on its structures, strained to its own lattice but for HSE06 and r²SCAN+rVV10. Values of this sort haven't been checked against measurements."], "members": [{"member": "(1 1 1)", "note": "The clean slab's relaxation reaches its held middle, whose bonds changed by up to 4.2% and whose forces reach 0.6 eV/Å. So a thicker slab may give a lower work. ", "r2SCAN": -0.23, "PBEsol": -0.24, "r2SCAN+rVV10": -0.21, "HSE06": -0.24}, {"member": "(1 0 0)", "note": "From either of two starts, a single point for PBEsol's value kept under half the moments of the state that it repeats, so it may be another magnetic state's.", "r2SCAN": -0.36, "PBEsol": -0.35, "r2SCAN+rVV10": -0.34, "HSE06": -0.37}, {"member": "(1 1 0)", "note": "Even in the plane's own cell, the clean faces are a reconstruction that the search found, and which may need heat to form. Relaxed as they were cut, their work without spin is 0.48 J/m², or 14%, higher.", "r2SCAN": -0.32, "PBEsol": -0.31, "r2SCAN+rVV10": -0.3, "HSE06": -0.32}], "agreement": {"margin": 0.03, "all methods": {"on_each_member's_sign": {"agree": 3, "disagree": 0}, "on_each_pair's_order": {"agree": 3, "disagree": 0}}, "PBEsol against r2SCAN": {"on_each_member's_sign": {"agree": 3, "disagree": 0}, "on_each_pair's_order": {"agree": 3, "disagree": 0}, "mean_difference": 0.00333, "mean_absolute_difference_as_percent_of_the_mean_size": 3.3, "mean_absolute_difference_in_changes_between_members_as_percent_of_their_mean_size": 15.4}, "r2SCAN+rVV10 against r2SCAN": {"on_each_member's_sign": {"agree": 3, "disagree": 0}, "on_each_pair's_order": {"agree": 3, "disagree": 0}, "mean_difference": 0.02, "mean_absolute_difference_as_percent_of_the_mean_size": 6.6, "mean_absolute_difference_in_changes_between_members_as_percent_of_their_mean_size": 0.0}, "HSE06 against r2SCAN": {"on_each_member's_sign": {"agree": 3, "disagree": 0}, "on_each_pair's_order": {"agree": 3, "disagree": 0}, "mean_difference": -0.00667, "mean_absolute_difference_as_percent_of_the_mean_size": 2.2, "mean_absolute_difference_in_changes_between_members_as_percent_of_their_mean_size": 7.7}}}, {"quantity": "the change in the peak of the rigid traction, in per cent", "methods_and_checks": ["The work of separation is the energy to part the crystal at a cut, per unit area, and so is the sum of the two new faces' energies. The rigid one moves the two sides apart with no atom relaxed, and the traction is its slope with the opening. The relaxed work's change for each guest is the guest's energy on the new face less that in the crystal, which is the segregation energy in Rice and Wang's theory of embrittlement. A negative one weakens the crystal. The number of guests is fixed, as in a fast fracture, and every cell is neutral. r²SCAN relaxed a member in VASP 6.6.1 (a patched build), and any other functional is a single point on its structures, strained to its own lattice but for HSE06 and r²SCAN+rVV10. Values of this sort haven't been checked against measurements."], "members": [{"member": "(1 1 1)", "note": "The clean slab's relaxation reaches its held middle, whose bonds changed by up to 4.2% and whose forces reach 0.6 eV/Å. So a thicker slab may give a lower work. ", "r2SCAN": -1.6, "PBEsol": -1.9, "r2SCAN+rVV10": -1.5}, {"member": "(1 0 0)", "note": "From either of two starts, a single point for PBEsol's value kept under half the moments of the state that it repeats, so it may be another magnetic state's.", "r2SCAN": -3.1, "PBEsol": -3.0, "r2SCAN+rVV10": -2.9}, {"member": "(1 1 0)", "note": "Even in the plane's own cell, the clean faces are a reconstruction that the search found, and which may need heat to form. Relaxed as they were cut, their work without spin is 0.48 J/m², or 14%, higher.", "r2SCAN": -0.7, "PBEsol": -0.7, "r2SCAN+rVV10": -0.6}], "agreement": {"margin": 1.0, "all methods": {"on_each_member's_sign": {"agree": 2, "disagree": 0, "too_close_to_tell": 1}, "on_each_pair's_order": {"agree": 2, "disagree": 0, "too_close_to_tell": 1}}, "PBEsol against r2SCAN": {"on_each_member's_sign": {"agree": 2, "disagree": 0, "too_close_to_tell": 1}, "on_each_pair's_order": {"agree": 2, "disagree": 0, "too_close_to_tell": 1}, "mean_difference": -0.0667, "mean_absolute_difference_as_percent_of_the_mean_size": 7.4, "mean_absolute_difference_in_changes_between_members_as_percent_of_their_mean_size": 16.7}, "r2SCAN+rVV10 against r2SCAN": {"on_each_member's_sign": {"agree": 2, "disagree": 0, "too_close_to_tell": 1}, "on_each_pair's_order": {"agree": 2, "disagree": 0, "too_close_to_tell": 1}, "mean_difference": 0.133, "mean_absolute_difference_as_percent_of_the_mean_size": 7.4, "mean_absolute_difference_in_changes_between_members_as_percent_of_their_mean_size": 4.2}}}]}